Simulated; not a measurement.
{"material": "P6₃/mmc WSe₂(0001) on Pnnm RuSb₂(010)", "family": "junctions of semiconductors and insulators", "design": {"substrate": "RuSb2", "film": "WSe2", "fit": 1}, "method": "One abrupt interface between two stoichiometric slabs in vacuum, at 0 K, with the film strained to the substrate. Indices are on the axes of each space group's standard setting. Each crystal was relaxed beforehand in r²SCAN+rVV10 in VASP. The learned potential PET-MAD ranked its faces and endings, and with D3 chose the arrangement, and but for magnetic metals and some other magnets set the film's thinning and inner displacements and each slab's far face, which DFT holds as they are. r²SCAN+rVV10 in our DFT code (PAW, 480 eV, dipole correction) relaxed up to 6 Å on each side of the interface, and the same atoms of each slab alone, for up to three pairs of endings. The values are those of the pair with the highest work of separation less the cost of its two cuts, which is the potential's less what the bare slabs gain in DFT. Band edges are those of the unstrained bulk crystals in HSE06, plus any spin–orbit shift from r²SCAN in VASP, lined up by the atoms' potentials in each slab's middle, and followed to the interface along any field there.", "check_against_measurements": {"summary": "The valence offsets were compared with published measurements on 103 pairs, whatever face was measured, and the conduction offsets on 40, many of them derived from measured gaps. They were 0.91 and 0.93 eV off (root mean square). Half of the valence offsets were within 0.38 eV, but 19 missed by over 1 eV, and the worst by 3.9 eV. Sorted afterwards, those with a face that is said to be made neutral by a partly filled plane, or with a warning of a field, did no better than predicting no change, and those with a gap of over 6 eV were about 1.2 eV off. The work and the dipole are unchecked. About a fifth of the library was added after this comparison: most of its magnets, ordered alloys and semimetals, every crystal of over 24 atoms, and those with Pr, Nd or a noble gas.", "properties": {"valence offset": {"bar": "missed, with a mean error in a change of 0.92 eV, against a bar of 0.35 and 1.76 for predicting no change", "least_change_taken_as_resolved": "0.95 eV"}, "conduction offset": {"bar": "missed, with a mean error in a change of 0.70 eV, against a bar of 0.35 and 1.42 for predicting no change", "least_change_taken_as_resolved": "0.95 eV"}}}, "warnings": ["Nothing tests how far the two crystals would react in time, or whether this interface could be grown. Other faces, endings or oxygen contents can give very different values."], "caution": "Some of these results are doubtful; see the notes after them.", "substrate": {"formula": "RuSb2", "space_group": "Pnnm", "lattice_lengths_A": [5.96, 6.696, 3.201], "face": "(010)", "cells_in_the_ending": 1, "outer_planes_before_relaxing": "Sb, Ru at 0.9 Å, Sb at 1.9 Å", "on_the_relaxed_bare_face": "each element's outermost atom lies at a depth of 0.0 Å for Sb and 1.1 Å for Ru", "hse06_gap_eV": 0.52, "r2scan_rvv10_gap_without_spin_orbit_coupling_eV": 0.17, "spin_orbit_coupling_included": true, "bare_ionisation_energy_eV": 5.36, "bare_electron_affinity_eV": 4.83}, "film": {"formula": "WSe2", "space_group": "P6_3/mmc", "lattice_lengths_A": [3.299, 3.299, 13.083], "face": "(0001)", "cells_in_the_ending": 1, "outer_planes_before_relaxing": "Se, W at 1.7 Å", "on_the_relaxed_bare_face": "each element's outermost atom lies at a depth of 0.0 Å for Se and 1.7 Å for W", "note": "The lattice lengths are the unstrained crystal's, and the bare levels the strained film's.", "hse06_gap_eV": 1.42, "r2scan_rvv10_gap_without_spin_orbit_coupling_eV": 1.12, "spin_orbit_coupling_included": true, "bare_ionisation_energy_eV": 5.14, "bare_electron_affinity_eV": 3.72}, "fit": "2 cells of WSe₂(0001) on 1 of RuSb₂(010), with [11-20] along [001], in 19.1 Å² and 45 atoms; the film is strained by +4.3% and −3.0% in the plane and +0.1% along its normal", "values": {"valence_offset_eV": 0.16, "conduction_offset_eV": 1.06, "work_of_separation_J_per_m2": 0.33, "shortest_distance_across_A": 3.45, "interface_dipole_eV": -0.06, "alignment": "staggered (type II), with the lower conduction edge in RuSb₂ and the higher valence edge in WSe₂"}, "standard_errors": {}, "definitions": {"valence_offset_eV": "The film's valence edge less the substrate's.", "conduction_offset_eV": "The film's conduction edge less the substrate's.", "work_of_separation_J_per_m2": "The energy to part the interface into two relaxed slabs, with the film still strained.", "shortest_distance_across_A": "The shortest distance between an atom of the substrate and one of the film.", "interface_dipole_eV": "How far joining raises the film's levels against the substrate's, from where a common vacuum level puts them."}, "search": ["the learned potential PET-MAD, with D3's dispersion, relaxed 32 placings, and has a work of separation of 0.48 J/m² for this one", "RuSb₂ ends, before relaxing and in one cell of its face, in Sb, Ru at 0.9 Å, Sb at 1.9 Å", "WSe₂ ends, before relaxing and in one cell of its face, in Se, W at 1.7 Å"], "other_endings": [], "bonding": "shortest distance across 3.45 Å (Se–Sb, the film's atom first); contacts within 1.17 times their covalent radii and 0.7 Å of both atoms' shortest: none", "structure": {"cell_A": [[3.201, 0.0, 0.0], [0.0, 5.96, 0.0], [0.0, 0.0, 61.44]], "symbols": "Sb Ru Sb Sb Ru Sb Sb Ru Sb Sb Ru Sb Sb Ru Sb Sb Ru Sb Sb Ru Sb Se W Se Se W Se Se W Se Se W Se Se W Se Se W Se Se W Se Se W Se", "substrate_atoms": 21, "positions_from_the_learned_potential_A": [[1.6, 4.1, 6.7], [0.0, 5.88, 7.84], [1.6, 1.88, 8.62], [3.2, 4.86, 10.15], [1.6, 2.97, 11.06], [0.0, 1.08, 12.01], [1.6, 4.06, 13.47], [0.0, 0.0, 14.41], [1.6, 1.9, 15.36], [0.0, 4.87, 16.81], [1.6, 2.98, 17.76], [0.0, 1.08, 18.71], [1.6, 4.06, 20.16], [0.0, 0.0, 21.11], [1.6, 1.9, 22.06], [0.0, 4.87, 23.51], [1.6, 2.99, 24.47], [0.0, 1.09, 25.38], [1.6, 4.11, 26.89], [3.2, 0.08, 27.7], [1.59, 1.88, 28.76], [1.61, 2.32, 54.74], [0.01, 1.31, 53.08], [1.61, 2.33, 51.42], [0.0, 1.25, 48.09], [1.6, 2.27, 46.44], [0.0, 1.25, 44.78], [1.6, 2.28, 41.54], [0.0, 1.26, 39.88], [1.6, 2.28, 38.22], [1.61, 0.36, 35.01], [0.0, 1.38, 33.35], [1.61, 0.35, 31.71], [0.01, 5.3, 54.74], [1.61, 4.29, 53.08], [0.01, 5.31, 51.42], [1.6, 4.23, 48.09], [0.0, 5.25, 46.44], [1.6, 4.23, 44.78], [0.0, 5.26, 41.54], [1.6, 4.24, 39.88], [0.0, 5.26, 38.22], [0.01, 3.33, 35.02], [1.61, 4.35, 33.37], [0.01, 3.34, 31.7]], "relaxed_positions_A": [[1.6, 4.1, 6.7], [0.0, 5.88, 7.84], [1.6, 1.88, 8.62], [3.2, 4.86, 10.15], [1.6, 2.97, 11.06], [0.0, 1.08, 12.01], [1.6, 4.06, 13.47], [0.0, 0.0, 14.41], [1.6, 1.9, 15.36], [0.0, 4.87, 16.81], [1.6, 2.98, 17.76], [0.0, 1.08, 18.71], [1.6, 4.06, 20.16], [0.0, 0.0, 21.11], [1.6, 1.9, 22.06], [0.0, 4.87, 23.51], [1.6, 3.0, 24.46], [-0.0, 1.12, 25.38], [1.6, 4.09, 26.87], [3.2, 0.09, 27.66], [1.6, 1.89, 28.77], [1.61, 2.23, 54.93], [0.01, 1.21, 53.27], [1.61, 2.23, 51.62], [0.0, 1.16, 48.29], [1.6, 2.17, 46.63], [0.0, 1.16, 44.97], [1.6, 2.18, 41.74], [0.0, 1.16, 40.08], [1.6, 2.18, 38.42], [1.6, 0.28, 35.1], [0.0, 1.3, 33.44], [1.6, 0.25, 31.8], [0.01, 5.21, 54.93], [1.61, 4.19, 53.27], [0.01, 5.21, 51.62], [1.61, 4.14, 48.29], [0.0, 5.15, 46.63], [1.6, 4.14, 44.97], [0.0, 5.16, 41.74], [1.6, 4.14, 40.08], [0.0, 5.16, 38.42], [0.0, 3.25, 35.12], [1.6, 4.27, 33.47], [0.0, 3.27, 31.8]], "largest_force_eV_per_A": 0.028}, "notes_on_the_results": {"warnings": ["The joined cell has rearranged, moving an atom of Se in WSe₂ by 1.8 Å, and another search could end elsewhere.", "Alone, the slab of WSe₂ has rearranged, moving an atom of Se by 1.8 Å, much as in the joined cell. Its bare levels are that slab's, and the work is measured against it."]}, "run_times": ["structure search with the learned potential PET-MAD and D3 (45 atoms): 103 s on 16 vCPUs (AMD EPYC).", "r²SCAN+rVV10 potentials and edges of a bulk crystal in our DFT code, 2 runs (6 atoms): 5 to 6 s each on 16 vCPUs (AMD EPYC).", "HSE06 band edges of a bulk crystal in our DFT code, 2 runs (6 atoms): 15 to 38 s each on 16 vCPUs (AMD EPYC, Intel Xeon).", "r²SCAN+rVV10 relaxation of a slab in our DFT code, 3 runs (21 to 45 atoms): 34 to 153 s each on 16 vCPUs (AMD EPYC).", "r²SCAN+rVV10 single point of a slab in our DFT code, 3 runs (21 to 45 atoms): 24 to 81 s each on 16 vCPUs (AMD EPYC)."]}